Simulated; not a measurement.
{"formula": "Fr2TaBr6", "space_group": "Fm-3m", "property": "orbital make-up of the electronic states", "method": {"name": "r²SCAN+rVV10, with Löwdin's projections of the states", "program": "our DFT code", "known_error": "In our tests on 61 crystals, our DFT code and VASP agreed within 0.05 eV on a centre and 1 point on a share nine times in ten, but another choice of orbitals often changes a share by 10 to 60% of itself, and typically moves a centre by 0.1 eV, or by 0.3 for an early metal's d and 0.7 for a metal's p."}, "notes": ["Our DFT code projects the states on free atoms' orbitals, made orthogonal by Löwdin's method, and our own script averages over energy, so counts and shares are approximate.", "A shell's centre is the mean energy of the middle 80% of its filled states, over all its element's atoms, and its marks are the means around their 10% and 90% points. Its count includes its share of the bonds, so a formally empty shell has one too.", "Energies are from the valence-band top, and states are counted down to −17 eV. A shell may have gaps between its marks, so its centre is a mean and needn't be a level. Weight in a distant band can pull a mark far out, and the centre too.", "The shares of the highest filled and the lowest empty state are means over any states that are degenerate with them. Those within 0.3 eV can differ, since a flatter band nearby can outweigh that state.", "The rest of the states lies in shells that aren't named, such as most elements' outer s, or in no orbital, as between the atoms. Most metals' empty p shells aren't projected on, so their neighbours' counts and shares take in part of that weight.", "These states are calculated without spin–orbit coupling, which would split Br 4p and Ta 5d.", "The remaining notes are on the crystal's structure and ground state.", "Nearly all the compounds of Fr from which the hull is built are copies of like elements' compounds, so a missing competing phase is likelier than usual.", "Without a U, the gap in r²SCAN+rVV10 of a compound with moments on an open d shell can be several times too narrow.", "The magnetic orders were compared without spin–orbit coupling, which is strong on Ta, and can change which is lowest.", "r²SCAN+rVV10 can choose the wrong magnetic order, or give one to a crystal that really has none."], "caution": "The crystal's structure or ground state is in some doubt; see the notes after the results.", "structure": {"cell": {"a": 10.806}, "sites": [["Fr", "8c", 0.25, 0.25, 0.25], ["Ta", "4a", 0, 0, 0], ["Br", "24e", 0.2383, 0, 0]], "relaxed_in": "r²SCAN+rVV10", "starting_structure": "a guess, made by putting other elements into another crystal's structure, with its cell estimated from like compounds, by learned potentials and a fit to DFT's volumes"}, "values": {"filled_shells": {"Ta 5d": {"electrons_per_atom": 3.5, "centre_eV": null, "lower_mark_eV": null, "upper_mark_eV": -0.1}, "Br 4p": {"electrons_per_atom": 5.4, "centre_eV": -3.67, "lower_mark_eV": -5.2, "upper_mark_eV": -2.6}}, "shares_within_0.3_eV_of_the_valence_band_top_percent": {"Ta 5d": 71, "Br 4p": 25, "the rest": 5}, "shares_within_0.3_eV_of_the_conduction_band_bottom_percent": {"Ta 5d": 74, "Br 4p": 22, "the rest": 4}, "shares_of_the_highest_filled_state_percent": {"Ta 5d": 70, "Br 4p": 26, "the rest": 4}, "shares_of_the_lowest_empty_state_percent": {"Ta 5d": 74, "Br 4p": 22, "the rest": 4}, "other_spins_edge_below_the_valence_band_top_eV": 2.3, "other_spins_edge_above_the_conduction_band_bottom_eV": 0.41, "top_and_bottom_have_opposite_spins": false}, "ground_state": {"method": "r²SCAN+rVV10", "program": "our DFT code", "energy_above_hull_meV_per_atom": 0, "magnetic_order": "ferromagnetic"}, "notes_on_the_results": {"notes": ["Part of Ta 5d lies far down, among the s bands, which pull its lower mark down to −10.2 eV, and can pull its centre too, which comes out at −4.09 eV, so neither is given as a value.", "The remaining notes are on the crystal's structure and ground state.", "A distortion to a lower symmetry strains the crystal by up to 0.6% and shifts atoms by up to 0.02 Å, which is averaged out in the structure that is given."]}, "run_times": {"this_property": ["Our DFT code, r²SCAN+rVV10 single point with density of states (9 atoms, 5×5×5 k-mesh, 9×9×9 k-mesh for the density of states, spin-polarised): 59 s on 16 vCPUs (Intel Xeon)."]}}